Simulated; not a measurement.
{"formula": "Na2LaAtO6", "space_group": "R-3", "property": "Bader charges", "method": {"name": "r²SCAN, with Bader's analysis of the density", "program": "our DFT code", "known_error": "In our tests on over 100 crystals, our DFT code's and VASP's mean charges of an element differed by 0.01 e in the median, and by about 0.3 e at most, in perchlorates, where our DFT code's match a calculation with all the electrons."}, "notes": ["A Bader charge is not an oxidation state: in a salt it's usually smaller, and in an alloy it also counts how the atoms share the space.", "Our own script averages the atoms' charges, and gives any maximum of the density on a bond between two like atoms of a non-metal or metalloid to those atoms.", "The values leave out spin–orbit coupling.", "The remaining notes are on the crystal's structure and ground state.", "Nearly all the compounds of At from which the hull is built are copies of like elements' compounds, so a missing competing phase is likelier than usual.", "Spin–orbit coupling, left out unless a result names it, is strong in At. In our r²SCAN tests it raised four astatides' formation energies by 0.2 eV per At atom, lowered KAtF₄'s by as much, and narrowed the astatides' gaps by up to 0.9 eV.", "The gap in r²SCAN is typically 20 to 30% too narrow, by our tests."], "values": {"mean_charges_e": {"Na": 0.89, "La": 2.21, "At": 3.35, "O": -1.22}, "mean_basin_volumes_Å3": {"Na": 8.9, "La": 19.1, "At": 11.2, "O": 16.5}}, "structure": {"cell": {"a": 5.927, "c": 14.502}, "sites": [["Na", "6c", 0, 0, 0.2716], ["La", "3a", 0, 0, 0], ["At", "3b", 0, 0, 0.5], ["O", "18f", 0.0377, 0.2895, 0.5806]], "relaxed_in": "r²SCAN", "starting_structure": "a guess, made by putting other elements into another crystal's structure, with its cell estimated from like compounds, by learned potentials and a fit to DFT's volumes"}, "ground_state": {"method": "r²SCAN", "program": "our DFT code", "energy_above_hull_meV_per_atom": 50, "magnetic_order": "none"}, "run_times": {"this_property": ["Our DFT code, r²SCAN single point with Bader charges (10 atoms, 7×7×7 k-mesh): 41 s on 4 vCPUs (Intel Xeon)."]}}